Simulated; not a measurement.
{"series": "Diffusion of F as an interstitial along grain boundaries of NiSi (MnP type)", "what_changes": "the boundary", "about": "These values are gathered from the members' own records, and the series may have further members that aren't given here. A pair of members is compared in the methods that have both. The methods disagree on it if two put it in opposite orders, each by more than any stated margin, and it's otherwise too close to tell if one is within that margin. Signs are counted likewise. A percentage is null where the mean size is within the margin. Agreement between methods doesn't show that they're right.", "quantities": [{"quantity": "migration barrier in the easiest direction, in eV", "methods_and_checks": ["r²SCAN forms and saddles in the DFT code, from a learned potential's search, with the other methods as single points on those structures, scaled to their own lattices. They're at 0 K, with one defect in a small periodic cell. Each migration barrier counts from the lowest state in its own cell, so a boundary that binds the mover can have a higher one than the crystal and still carry more. A migration barrier leaves out the cost of forming the defect. Antisites weren't sought beside a guest, while one of the host's own defects stands for any small group that was found with that atom less or more. Too few measurements could be compared to pass or fail our migration barriers in conducting compounds. The mean error of r²SCAN was 1.56 eV for 3 loosely measured activation energies of guests in films of TiN (205% of their size, with all of ours too high). Such measurements disagree widely, and a film may have open gaps between its grains."], "members": [{"member": "(011) twin boundary", "note": "For F as an interstitial, at the boundary: its lowest form also has Ni of the clean cell over 0.7 Å from any site, as when the guest pushes an atom aside or takes its place.", "r²SCAN": 0.71, "PBEsol": 0.69, "RPBE": 0.62}, {"member": "(101) twin boundary", "note": "For F as an interstitial, at the boundary: its route along [010] passes a form with an atom on another element's site, and such routes weren't sought systematically. For F as an interstitial, at the boundary: its lowest form also has Ni and Si of the clean cell over 0.7 Å from any site, as when the guest pushes an atom aside or takes its place. Its routes don't pass that form, so its barriers assume equilibrium between the forms, and leaving it may take more.", "r²SCAN": 1.49, "PBEsol": 1.54, "RPBE": 1.42}, {"member": "(110) twin boundary", "note": "For F as an interstitial, at the boundary: its route along [001] passes a form with an atom on another element's site, and such routes weren't sought systematically. For F as an interstitial, at the boundary: its lowest form also has Ni of the clean cell over 0.7 Å from any site, as when the guest pushes an atom aside or takes its place. Its routes don't pass that form, so its barriers assume equilibrium between the forms, and leaving it may take more.", "r²SCAN": 1.16, "PBEsol": 1.03, "RPBE": 1.03}, {"member": "(111) twin boundary", "note": "For F as an interstitial, at the boundary: its lowest form also has Ni of the clean cell over 0.7 Å from any site, as when the guest pushes an atom aside or takes its place. Its routes don't pass that form, so its barriers assume equilibrium between the forms, and leaving it may take more.", "r²SCAN": 1.42, "PBEsol": 1.46, "RPBE": 1.29}], "agreement": {"margin": 0.05, "all methods": {"on_each_member's_sign": {"agree": 4, "disagree": 0}, "on_each_pair's_order": {"agree": 6, "disagree": 0}}, "PBEsol against r²SCAN": {"on_each_member's_sign": {"agree": 4, "disagree": 0}, "on_each_pair's_order": {"agree": 6, "disagree": 0}, "mean_difference": -0.015, "mean_absolute_difference_as_percent_of_the_mean_size": 5.0, "mean_absolute_difference_in_changes_between_members_as_percent_of_their_mean_size": 23.1}, "RPBE against r²SCAN": {"on_each_member's_sign": {"agree": 4, "disagree": 0}, "on_each_pair's_order": {"agree": 6, "disagree": 0}, "mean_difference": -0.105, "mean_absolute_difference_as_percent_of_the_mean_size": 8.8, "mean_absolute_difference_in_changes_between_members_as_percent_of_their_mean_size": 8.5}}}, {"quantity": "segregation energy of the lowest state, in eV (negative where it's bound)", "methods_and_checks": ["r²SCAN forms and saddles in the DFT code, from a learned potential's search, with the other methods as single points on those structures, scaled to their own lattices. They're at 0 K, with one defect in a small periodic cell. Each migration barrier counts from the lowest state in its own cell, so a boundary that binds the mover can have a higher one than the crystal and still carry more. A migration barrier leaves out the cost of forming the defect. Antisites weren't sought beside a guest, while one of the host's own defects stands for any small group that was found with that atom less or more. Too few measurements could be compared to pass or fail our migration barriers in conducting compounds. The mean error of r²SCAN was 1.56 eV for 3 loosely measured activation energies of guests in films of TiN (205% of their size, with all of ours too high). Such measurements disagree widely, and a film may have open gaps between its grains."], "members": [{"member": "(011) twin boundary", "note": "For F as an interstitial, at the boundary: its lowest form also has Ni of the clean cell over 0.7 Å from any site, as when the guest pushes an atom aside or takes its place. For F as an interstitial, in the perfect crystal: its route in any direction passes a form with an atom on another element's site, and such routes weren't sought systematically. For F as an interstitial, in the perfect crystal: its lowest form also has Si of the clean cell over 0.7 Å from any site, as when the guest pushes an atom aside or takes its place. Its routes don't pass that form, so its barriers assume equilibrium between the forms, and leaving it may take more.", "r²SCAN": -0.58, "PBEsol": -0.62, "RPBE": -0.53}, {"member": "(101) twin boundary", "note": "For F as an interstitial, at the boundary: its route along [010] passes a form with an atom on another element's site, and such routes weren't sought systematically. For F as an interstitial, at the boundary: its lowest form also has Ni and Si of the clean cell over 0.7 Å from any site, as when the guest pushes an atom aside or takes its place. Its routes don't pass that form, so its barriers assume equilibrium between the forms, and leaving it may take more. For F as an interstitial, in the perfect crystal: its route in any direction passes a form with an atom on another element's site, and such routes weren't sought systematically. For F as an interstitial, in the perfect crystal: its lowest form also has Si of the clean cell over 0.7 Å from any site, as when the guest pushes an atom aside or takes its place. Its routes don't pass that form, so its barriers assume equilibrium between the forms, and leaving it may take more.", "r²SCAN": -2.54, "PBEsol": -2.45, "RPBE": -2.3}, {"member": "(110) twin boundary", "note": "For F as an interstitial, at the boundary: its route along [001] passes a form with an atom on another element's site, and such routes weren't sought systematically. For F as an interstitial, at the boundary: its lowest form also has Ni of the clean cell over 0.7 Å from any site, as when the guest pushes an atom aside or takes its place. Its routes don't pass that form, so its barriers assume equilibrium between the forms, and leaving it may take more. For F as an interstitial, in the perfect crystal: its route in any direction passes a form with an atom on another element's site, and such routes weren't sought systematically. For F as an interstitial, in the perfect crystal: its lowest form also has Si of the clean cell over 0.7 Å from any site, as when the guest pushes an atom aside or takes its place. Its routes don't pass that form, so its barriers assume equilibrium between the forms, and leaving it may take more.", "r²SCAN": -0.86, "PBEsol": -0.92, "RPBE": -0.85}, {"member": "(111) twin boundary", "note": "For F as an interstitial, at the boundary: its lowest form also has Ni of the clean cell over 0.7 Å from any site, as when the guest pushes an atom aside or takes its place. Its routes don't pass that form, so its barriers assume equilibrium between the forms, and leaving it may take more. For F as an interstitial, in the perfect crystal: its route in any direction passes a form with an atom on another element's site, and such routes weren't sought systematically. For F as an interstitial, in the perfect crystal: its lowest form also has Si of the clean cell over 0.7 Å from any site, as when the guest pushes an atom aside or takes its place. Its routes don't pass that form, so its barriers assume equilibrium between the forms, and leaving it may take more.", "r²SCAN": -1.65, "PBEsol": -1.85, "RPBE": -1.5}], "agreement": {"margin": 0.05, "all methods": {"on_each_member's_sign": {"agree": 4, "disagree": 0}, "on_each_pair's_order": {"agree": 6, "disagree": 0}}, "PBEsol against r²SCAN": {"on_each_member's_sign": {"agree": 4, "disagree": 0}, "on_each_pair's_order": {"agree": 6, "disagree": 0}, "mean_difference": -0.0525, "mean_absolute_difference_as_percent_of_the_mean_size": 6.9, "mean_absolute_difference_in_changes_between_members_as_percent_of_their_mean_size": 13.3}, "RPBE against r²SCAN": {"on_each_member's_sign": {"agree": 4, "disagree": 0}, "on_each_pair's_order": {"agree": 6, "disagree": 0}, "mean_difference": 0.113, "mean_absolute_difference_as_percent_of_the_mean_size": 8.0, "mean_absolute_difference_in_changes_between_members_as_percent_of_their_mean_size": 11.8}}}, {"quantity": "migration barrier in the easiest direction less the perfect crystal's, in eV", "methods_and_checks": ["r²SCAN forms and saddles in the DFT code, from a learned potential's search, with the other methods as single points on those structures, scaled to their own lattices. They're at 0 K, with one defect in a small periodic cell. Each migration barrier counts from the lowest state in its own cell, so a boundary that binds the mover can have a higher one than the crystal and still carry more. A migration barrier leaves out the cost of forming the defect. Antisites weren't sought beside a guest, while one of the host's own defects stands for any small group that was found with that atom less or more. Too few measurements could be compared to pass or fail our migration barriers in conducting compounds. The mean error of r²SCAN was 1.56 eV for 3 loosely measured activation energies of guests in films of TiN (205% of their size, with all of ours too high). Such measurements disagree widely, and a film may have open gaps between its grains."], "members": [{"member": "(011) twin boundary", "note": "For F as an interstitial, at the boundary: its lowest form also has Ni of the clean cell over 0.7 Å from any site, as when the guest pushes an atom aside or takes its place. For F as an interstitial, in the perfect crystal: its route in any direction passes a form with an atom on another element's site, and such routes weren't sought systematically. For F as an interstitial, in the perfect crystal: its lowest form also has Si of the clean cell over 0.7 Å from any site, as when the guest pushes an atom aside or takes its place. Its routes don't pass that form, so its barriers assume equilibrium between the forms, and leaving it may take more.", "r²SCAN": 0.04, "PBEsol": 0.23, "RPBE": 0.02}, {"member": "(101) twin boundary", "note": "For F as an interstitial, at the boundary: its route along [010] passes a form with an atom on another element's site, and such routes weren't sought systematically. For F as an interstitial, at the boundary: its lowest form also has Ni and Si of the clean cell over 0.7 Å from any site, as when the guest pushes an atom aside or takes its place. Its routes don't pass that form, so its barriers assume equilibrium between the forms, and leaving it may take more. For F as an interstitial, in the perfect crystal: its route in any direction passes a form with an atom on another element's site, and such routes weren't sought systematically. For F as an interstitial, in the perfect crystal: its lowest form also has Si of the clean cell over 0.7 Å from any site, as when the guest pushes an atom aside or takes its place. Its routes don't pass that form, so its barriers assume equilibrium between the forms, and leaving it may take more.", "r²SCAN": 0.81, "PBEsol": 1.07, "RPBE": 0.82}, {"member": "(110) twin boundary", "note": "For F as an interstitial, at the boundary: its route along [001] passes a form with an atom on another element's site, and such routes weren't sought systematically. For F as an interstitial, at the boundary: its lowest form also has Ni of the clean cell over 0.7 Å from any site, as when the guest pushes an atom aside or takes its place. Its routes don't pass that form, so its barriers assume equilibrium between the forms, and leaving it may take more. For F as an interstitial, in the perfect crystal: its route in any direction passes a form with an atom on another element's site, and such routes weren't sought systematically. For F as an interstitial, in the perfect crystal: its lowest form also has Si of the clean cell over 0.7 Å from any site, as when the guest pushes an atom aside or takes its place. Its routes don't pass that form, so its barriers assume equilibrium between the forms, and leaving it may take more.", "r²SCAN": 0.48, "PBEsol": 0.56, "RPBE": 0.43}, {"member": "(111) twin boundary", "note": "For F as an interstitial, at the boundary: its lowest form also has Ni of the clean cell over 0.7 Å from any site, as when the guest pushes an atom aside or takes its place. Its routes don't pass that form, so its barriers assume equilibrium between the forms, and leaving it may take more. For F as an interstitial, in the perfect crystal: its route in any direction passes a form with an atom on another element's site, and such routes weren't sought systematically. For F as an interstitial, in the perfect crystal: its lowest form also has Si of the clean cell over 0.7 Å from any site, as when the guest pushes an atom aside or takes its place. Its routes don't pass that form, so its barriers assume equilibrium between the forms, and leaving it may take more.", "r²SCAN": 0.75, "PBEsol": 1.0, "RPBE": 0.7}], "agreement": {"margin": 0.05, "all methods": {"on_each_member's_sign": {"agree": 3, "disagree": 0, "too_close_to_tell": 1}, "on_each_pair's_order": {"agree": 6, "disagree": 0}}, "PBEsol against r²SCAN": {"on_each_member's_sign": {"agree": 3, "disagree": 0, "too_close_to_tell": 1}, "on_each_pair's_order": {"agree": 6, "disagree": 0}, "mean_difference": 0.195, "mean_absolute_difference_as_percent_of_the_mean_size": 37.5, "mean_absolute_difference_in_changes_between_members_as_percent_of_their_mean_size": 23.3}, "RPBE against r²SCAN": {"on_each_member's_sign": {"agree": 3, "disagree": 0, "too_close_to_tell": 1}, "on_each_pair's_order": {"agree": 6, "disagree": 0}, "mean_difference": -0.0275, "mean_absolute_difference_as_percent_of_the_mean_size": 6.2, "mean_absolute_difference_in_changes_between_members_as_percent_of_their_mean_size": 8.1}}}, {"quantity": "activation energy of that mover's dilute flux in the easiest direction less the perfect crystal's, in eV (with the segregation energy counted)", "methods_and_checks": ["r²SCAN forms and saddles in the DFT code, from a learned potential's search, with the other methods as single points on those structures, scaled to their own lattices. They're at 0 K, with one defect in a small periodic cell. Each migration barrier counts from the lowest state in its own cell, so a boundary that binds the mover can have a higher one than the crystal and still carry more. A migration barrier leaves out the cost of forming the defect. Antisites weren't sought beside a guest, while one of the host's own defects stands for any small group that was found with that atom less or more. Too few measurements could be compared to pass or fail our migration barriers in conducting compounds. The mean error of r²SCAN was 1.56 eV for 3 loosely measured activation energies of guests in films of TiN (205% of their size, with all of ours too high). Such measurements disagree widely, and a film may have open gaps between its grains."], "members": [{"member": "(011) twin boundary", "note": "For F as an interstitial, at the boundary: its lowest form also has Ni of the clean cell over 0.7 Å from any site, as when the guest pushes an atom aside or takes its place. For F as an interstitial, in the perfect crystal: its route in any direction passes a form with an atom on another element's site, and such routes weren't sought systematically. For F as an interstitial, in the perfect crystal: its lowest form also has Si of the clean cell over 0.7 Å from any site, as when the guest pushes an atom aside or takes its place. Its routes don't pass that form, so its barriers assume equilibrium between the forms, and leaving it may take more.", "r²SCAN": -0.54, "PBEsol": -0.4, "RPBE": -0.5}, {"member": "(101) twin boundary", "note": "For F as an interstitial, at the boundary: its route along [010] passes a form with an atom on another element's site, and such routes weren't sought systematically. For F as an interstitial, at the boundary: its lowest form also has Ni and Si of the clean cell over 0.7 Å from any site, as when the guest pushes an atom aside or takes its place. Its routes don't pass that form, so its barriers assume equilibrium between the forms, and leaving it may take more. For F as an interstitial, in the perfect crystal: its route in any direction passes a form with an atom on another element's site, and such routes weren't sought systematically. For F as an interstitial, in the perfect crystal: its lowest form also has Si of the clean cell over 0.7 Å from any site, as when the guest pushes an atom aside or takes its place. Its routes don't pass that form, so its barriers assume equilibrium between the forms, and leaving it may take more.", "r²SCAN": -1.73, "PBEsol": -1.37, "RPBE": -1.47}, {"member": "(110) twin boundary", "note": "For F as an interstitial, at the boundary: its route along [001] passes a form with an atom on another element's site, and such routes weren't sought systematically. For F as an interstitial, at the boundary: its lowest form also has Ni of the clean cell over 0.7 Å from any site, as when the guest pushes an atom aside or takes its place. Its routes don't pass that form, so its barriers assume equilibrium between the forms, and leaving it may take more. For F as an interstitial, in the perfect crystal: its route in any direction passes a form with an atom on another element's site, and such routes weren't sought systematically. For F as an interstitial, in the perfect crystal: its lowest form also has Si of the clean cell over 0.7 Å from any site, as when the guest pushes an atom aside or takes its place. Its routes don't pass that form, so its barriers assume equilibrium between the forms, and leaving it may take more.", "r²SCAN": -0.38, "PBEsol": -0.36, "RPBE": -0.42}, {"member": "(111) twin boundary", "note": "For F as an interstitial, at the boundary: its lowest form also has Ni of the clean cell over 0.7 Å from any site, as when the guest pushes an atom aside or takes its place. Its routes don't pass that form, so its barriers assume equilibrium between the forms, and leaving it may take more. For F as an interstitial, in the perfect crystal: its route in any direction passes a form with an atom on another element's site, and such routes weren't sought systematically. For F as an interstitial, in the perfect crystal: its lowest form also has Si of the clean cell over 0.7 Å from any site, as when the guest pushes an atom aside or takes its place. Its routes don't pass that form, so its barriers assume equilibrium between the forms, and leaving it may take more.", "r²SCAN": -0.9, "PBEsol": -0.85, "RPBE": -0.81}], "agreement": {"margin": 0.05, "all methods": {"on_each_member's_sign": {"agree": 4, "disagree": 0}, "on_each_pair's_order": {"agree": 5, "disagree": 0, "too_close_to_tell": 1}}, "PBEsol against r²SCAN": {"on_each_member's_sign": {"agree": 4, "disagree": 0}, "on_each_pair's_order": {"agree": 5, "disagree": 0, "too_close_to_tell": 1}, "mean_difference": 0.142, "mean_absolute_difference_as_percent_of_the_mean_size": 16.1, "mean_absolute_difference_in_changes_between_members_as_percent_of_their_mean_size": 25.2}, "RPBE against r²SCAN": {"on_each_member's_sign": {"agree": 4, "disagree": 0}, "on_each_pair's_order": {"agree": 6, "disagree": 0}, "mean_difference": 0.0875, "mean_absolute_difference_as_percent_of_the_mean_size": 12.1, "mean_absolute_difference_in_changes_between_members_as_percent_of_their_mean_size": 21.5}}}]}